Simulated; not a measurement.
{"formula": "Ra2YRuO6", "space_group": "Fm-3m", "property": "magnetic ground state among collinear orders", "method": {"name": "r²SCAN", "program": "dft", "known_error": "On insulators without a U in our tests, it told rightly whether a magnet has a net moment or is an antiferromagnet in 124 of 135, missed measured ordered moments by 0.4 μB on average, and gave an order to 9 of 22 that really have none."}, "notes": ["The moments are spins alone, and a site's is that within a sphere whose radius is about 0.4 of its atom's shortest bond. That holds only a third to three quarters of a 4d or 5d ion's spin.", "The values with spin–orbit coupling rest on a further run, with no atom moved and the spins started along c. All the others leave it out.", "Nearly all the compounds of Ra from which the hull is built are copies of like elements' compounds, so a missing competing phase is likelier than usual.", "The magnetic orders were compared without spin–orbit coupling, which is strong on Ru, and can change which is lowest."], "caution": "Some of these results are doubtful; see the notes after them.", "structure": {"cell": {"a": 8.439}, "sites": [["Ra", "8c", 0.25, 0.25, 0.25], ["Y", "4a", 0, 0, 0], ["Ru", "4b", 0.5, 0.5, 0.5], ["O", "24e", 0.2664, 0, 0]], "relaxed_in": "r²SCAN", "starting_structure": "a guess, made by putting other elements into another crystal's structure, with its cell estimated from like compounds, by learned potentials and a fit to DFT's volumes"}, "values": {"magnetic_order": "antiferromagnetic", "kind_of_order_is_decided_in_this_method": true, "net_moment_μB_per_formula_unit": 0.0, "site_moments_μB": {"Ru": [1.57, -1.57], "O": [0.11, -0.11]}, "with_spin_orbit": {"sizes_of_spin_moments_μB": {"Ru": 1.57}}, "without_it_on_the_same_k_points": {"sizes_of_spin_moments_μB": {"Ru": 1.57}}, "list_of_orders": [{"order": "the ground state's order (spins opposed in 2/3 of the Ru–Ru pairs at 5.97 Å)", "energy_meV_per_magnetic_atom": -44}, {"order": "spins opposed in half of the Ru–Ru pairs at 5.97 Å", "energy_meV_per_magnetic_atom": -35}, {"order": "parallel spins", "energy_meV_per_magnetic_atom": 0}, {"order": "no moments", "energy_meV_per_magnetic_atom": 924}]}, "ground_state": {"method": "r²SCAN", "program": "dft", "energy_above_hull_meV_per_atom": 0}, "notes_on_the_results": {"notes": ["By their coarse meshes of k-points, the list's energies can be several meV off.", "Spins are opposed in 2/3 of the Ru–Ru pairs at 5.97 Å and in none at 8.44 Å. The spins form alternating (100) layers, 4.2 Å apart.", "This is the lowest state found from four collinear starts. The list's distances and energies, per Ru, are from rougher runs with fewer k-points, on the structure relaxed from parallel spins. With the full k-points, and relaxed only where that promised a gain, this state lies 44 meV per Ru below parallel spins. Relaxing this order promised next to no gain, so its structure is the one to which the parallel start relaxed. In the list, the state at +924 is a metal.", "Without a U, the gap in r²SCAN of a compound with moments on an open d shell can be several times too narrow."]}}